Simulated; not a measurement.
{"material": "P-6m2 InSe(0001) on I4/mmm Sm₂O₂Te(101)", "family": "junctions of semiconductors and insulators", "design": {"substrate": "Sm2O2Te", "film": "InSe P-6m2", "fit": 1}, "method": "One abrupt interface between two stoichiometric slabs in vacuum, at 0 K, with the film strained to the substrate. Indices are on the axes of each space group's standard setting. Each crystal was relaxed beforehand in r²SCAN+rVV10 in VASP. The learned potential PET-MAD ranked its faces and endings, and with D3 chose the arrangement, and but for magnetic metals and some other magnets set the film's thinning and inner displacements and each slab's far face, which DFT holds as they are. r²SCAN+rVV10 in our DFT code (PAW, 480 eV, dipole correction) relaxed up to 6 Å on each side of the interface, and the same atoms of each slab alone, for up to three pairs of endings. The values are those of the pair with the highest work of separation less the cost of its two cuts, which is the potential's less what the bare slabs gain in DFT. Band edges are those of the unstrained bulk crystals in HSE06, plus any spin–orbit shift from r²SCAN in VASP, lined up by the atoms' potentials in each slab's middle, and followed to the interface along any field there.", "check_against_measurements": {"summary": "The valence offsets were compared with published measurements on 103 pairs, whatever face was measured, and the conduction offsets on 40, many of them derived from measured gaps. They were 0.91 and 0.93 eV off (root mean square). Half of the valence offsets were within 0.38 eV, but 19 missed by over 1 eV, and the worst by 3.9 eV. Sorted afterwards, those with a face that is said to be made neutral by a partly filled plane, or with a warning of a field, did no better than predicting no change, and those with a gap of over 6 eV were about 1.2 eV off. The work and the dipole are unchecked. About a fifth of the library was added after this comparison: most of its magnets, ordered alloys and semimetals, every crystal of over 24 atoms, and those with Pr, Nd or a noble gas.", "properties": {"valence offset": {"bar": "missed, with a mean error in a change of 0.92 eV, against a bar of 0.35 and 1.76 for predicting no change", "least_change_taken_as_resolved": "0.95 eV"}, "conduction offset": {"bar": "missed, with a mean error in a change of 0.70 eV, against a bar of 0.35 and 1.42 for predicting no change", "least_change_taken_as_resolved": "0.95 eV"}}}, "known_limit": "Where our DFT code holds a lanthanide's 4f shell in the core, it uses pslibrary's PAW files with an added f projector. That projector was set by agreement with VASP, so a repeat in VASP isn't wholly independent.", "warnings": ["The 4f electrons of Sm are held in the core, as for a trivalent atom, by pslibrary's PAW files with an added f projector that was set by agreement with VASP.", "Nothing tests how far the two crystals would react in time, or whether this interface could be grown. Other faces, endings or oxygen contents can give very different values."], "caution": "Some of these results are doubtful; see the notes after them.", "substrate": {"formula": "Sm2O2Te", "space_group": "I4/mmm", "lattice_lengths_A": [3.991, 3.991, 12.676], "face": "(101)", "cells_in_the_ending": 1, "outer_planes_before_relaxing": "Sm, O at 0.3 Å, Te at 1.3 Å, O at 2.2 Å", "on_the_relaxed_bare_face": "each element's outermost atom lies at a depth of 0.0 Å for Sm, 0.0 Å for O and 1.0 Å for Te", "hse06_gap_eV": 2.03, "r2scan_rvv10_gap_without_spin_orbit_coupling_eV": 1.81, "spin_orbit_coupling_included": true, "bare_ionisation_energy_eV": 3.18, "bare_electron_affinity_eV": 1.15}, "film": {"formula": "InSe", "space_group": "P-6m2", "lattice_lengths_A": [4.026, 4.026, 16.891], "face": "(0001)", "cells_in_the_ending": 1, "outer_planes_before_relaxing": "Se, In at 1.3 Å", "on_the_relaxed_bare_face": "each element's outermost atom lies at a depth of 0.0 Å for Se and 1.3 Å for In", "note": "The lattice lengths are the unstrained crystal's, and the bare levels the strained film's.", "hse06_gap_eV": 1.1, "r2scan_rvv10_gap_without_spin_orbit_coupling_eV": 0.79, "spin_orbit_coupling_included": true, "bare_ionisation_energy_eV": 5.61, "bare_electron_affinity_eV": 4.51}, "fit": "4 cells of InSe(0001) on 2 of Sm₂O₂Te(101), with [1-210] along [010], in 53.0 Å² and 114 atoms; the film is strained by −0.9% and −4.7% in the plane and +2.0% along its normal", "values": {"valence_offset_eV": -1.55, "conduction_offset_eV": -2.47, "work_of_separation_J_per_m2": 0.41, "shortest_distance_across_A": 3.11, "interface_dipole_eV": 0.89, "alignment": "a broken gap (type III), with the lower conduction edge in InSe and the higher valence edge in Sm₂O₂Te"}, "standard_errors": {"valence_offset_eV": 0.2, "conduction_offset_eV": 0.2, "interface_dipole_eV": 0.2}, "definitions": {"valence_offset_eV": "The film's valence edge less the substrate's.", "conduction_offset_eV": "The film's conduction edge less the substrate's.", "work_of_separation_J_per_m2": "The energy to part the interface into two relaxed slabs, with the film still strained.", "shortest_distance_across_A": "The shortest distance between an atom of the substrate and one of the film.", "interface_dipole_eV": "How far joining raises the film's levels against the substrate's, from where a common vacuum level puts them.", "standard_errors": "Rough allowances for tied endings, a field in a slab, charge in r²SCAN's bands or a semimetal's gap on the k-mesh. They aren't statistical, and leave out the method's own error."}, "search": ["the learned potential PET-MAD, with D3's dispersion, relaxed 32 placings, and has a work of separation of 0.57 J/m² for this one", "Sm₂O₂Te ends, before relaxing and in one cell of its face, in Sm, O at 0.3 Å, Te at 1.3 Å, O at 2.2 Å", "InSe ends, before relaxing and in one cell of its face, in Se, In at 1.3 Å", "the potential has no spin, and was given Y in place of Sm"], "other_endings": [], "bonding": "shortest distance across 3.11 Å (Se–Sm, the film's atom first); contacts within 1.17 times their covalent radii and 0.7 Å of both atoms' shortest: Se–Sm 7.5 per nm² at 3.11–3.58 Å", "structure": {"cell_A": [[3.991, 0.0, 0.0], [0.0, 13.289, 0.0], [0.0, 0.0, 64.0]], "symbols": "Sm O Te O Sm Sm O Te O Sm Sm O Te O Sm Sm O Te O Sm Sm O Te O Sm Sm O Te O Sm Sm O Te O Sm Sm O Te O Sm Sm O Te O Sm Sm O Te O Sm Se In In Se Se In In Se Se In In Se Se In In Se Se In In Se Se In In Se Se In In Se Se In In Se Se In In Se Se In In Se Se In In Se Se In In Se Se In In Se Se In In Se Se In In Se Se In In Se", "substrate_atoms": 50, "positions_from_the_learned_potential_A": [[0.0, 0.41, 6.5], [2.0, 1.35, 6.52], [3.99, 4.7, 7.43], [3.99, 1.15, 8.46], [2.0, 2.17, 8.63], [2.0, 6.14, 9.98], [2.0, 0.57, 10.24], [-0.0, 3.6, 11.13], [2.0, 6.62, 12.08], [2.0, 1.06, 12.42], [2.0, 4.94, 13.64], [-0.0, 6.02, 13.98], [-0.0, 2.4, 14.94], [2.0, 5.42, 15.89], [3.99, 6.5, 16.23], [2.0, 3.74, 17.45], [-0.0, 4.82, 17.79], [-0.0, 1.2, 18.74], [1.99, 4.2, 19.62], [3.99, 5.27, 19.93], [1.99, 2.62, 21.27], [3.99, 3.65, 21.45], [0.0, 0.08, 22.39], [2.0, 3.39, 23.34], [3.99, 4.31, 23.48], [2.0, 7.06, 6.5], [0.0, 7.99, 6.52], [1.99, 11.35, 7.43], [2.0, 7.79, 8.46], [3.99, 8.81, 8.63], [3.99, 12.78, 9.98], [0.0, 7.22, 10.24], [2.0, 10.24, 11.13], [-0.0, 13.26, 12.08], [3.99, 7.7, 12.42], [0.0, 11.58, 13.64], [2.0, 12.66, 13.98], [2.0, 9.04, 14.94], [-0.0, 12.06, 15.89], [2.0, 13.15, 16.23], [0.0, 10.38, 17.45], [2.0, 11.47, 17.79], [2.0, 7.84, 18.74], [0.0, 10.85, 19.61], [2.0, 11.92, 19.91], [0.0, 9.27, 21.27], [2.0, 10.28, 21.4], [1.96, 6.7, 22.38], [0.0, 10.12, 23.31], [1.99, 11.06, 23.39], [0.13, 4.18, 57.5], [0.13, 6.43, 56.17], [0.12, 6.43, 53.39], [0.12, 4.18, 52.06], [2.11, 5.28, 48.88], [0.12, 4.21, 47.56], [0.12, 4.2, 44.77], [2.11, 5.28, 43.45], [0.12, 4.18, 40.27], [0.12, 6.43, 38.94], [0.12, 6.43, 36.16], [0.12, 4.18, 34.83], [2.11, 5.28, 31.66], [0.12, 4.21, 30.36], [0.12, 4.16, 27.59], [2.12, 5.28, 26.23], [2.12, 7.5, 57.5], [2.12, 9.76, 56.17], [2.11, 9.75, 53.39], [2.11, 7.5, 52.06], [0.12, 8.6, 48.88], [2.11, 7.53, 47.56], [2.11, 7.53, 44.77], [0.12, 8.6, 43.45], [2.11, 7.51, 40.27], [2.11, 9.76, 38.94], [2.11, 9.75, 36.16], [2.11, 7.5, 34.83], [0.12, 8.6, 31.66], [2.11, 7.54, 30.34], [2.12, 7.56, 27.55], [0.12, 8.57, 26.15], [0.13, 10.83, 57.5], [0.13, 13.08, 56.17], [0.12, 13.07, 53.39], [0.12, 10.82, 52.06], [2.11, 11.92, 48.88], [0.12, 10.85, 47.56], [0.12, 10.85, 44.77], [2.11, 11.92, 43.45], [0.12, 10.83, 40.27], [0.12, 13.08, 38.94], [0.12, 13.07, 36.16], [0.12, 10.82, 34.83], [2.11, 11.92, 31.66], [0.12, 10.85, 30.35], [0.11, 10.75, 27.59], [2.1, 11.93, 26.3], [2.12, 0.86, 57.5], [2.12, 3.11, 56.17], [2.11, 3.11, 53.39], [2.11, 0.86, 52.06], [0.12, 1.96, 48.88], [2.11, 0.89, 47.56], [2.11, 0.88, 44.77], [0.12, 1.95, 43.45], [2.11, 0.86, 40.27], [2.11, 3.11, 38.94], [2.11, 3.11, 36.16], [2.11, 0.86, 34.83], [0.12, 1.96, 31.66], [2.11, 0.89, 30.33], [2.1, 0.99, 27.51], [0.1, 1.99, 26.1]], "relaxed_positions_A": [[0.0, 0.41, 6.5], [2.0, 1.35, 6.52], [3.99, 4.7, 7.43], [3.99, 1.15, 8.46], [2.0, 2.17, 8.63], [2.0, 6.14, 9.98], [2.0, 0.57, 10.24], [0.0, 3.6, 11.13], [2.0, 6.62, 12.08], [2.0, 1.06, 12.42], [2.0, 4.94, 13.64], [0.0, 6.02, 13.98], [0.0, 2.4, 14.94], [2.0, 5.42, 15.89], [3.99, 6.5, 16.23], [2.0, 3.74, 17.45], [0.0, 4.82, 17.79], [0.0, 1.2, 18.74], [2.0, 4.22, 19.7], [3.99, 5.34, 20.0], [2.0, 2.58, 21.37], [3.99, 3.68, 21.58], [-0.0, 0.12, 22.55], [2.0, 3.36, 23.54], [4.0, 4.37, 23.64], [2.0, 7.06, 6.5], [0.0, 7.99, 6.52], [1.99, 11.35, 7.43], [2.0, 7.79, 8.46], [3.99, 8.81, 8.63], [3.99, 12.78, 9.98], [0.0, 7.22, 10.24], [2.0, 10.24, 11.13], [0.0, 13.26, 12.08], [3.99, 7.7, 12.42], [0.0, 11.58, 13.64], [2.0, 12.66, 13.98], [2.0, 9.04, 14.94], [0.0, 12.06, 15.89], [2.0, 13.15, 16.23], [0.0, 10.38, 17.45], [2.0, 11.47, 17.79], [2.0, 7.84, 18.74], [-0.0, 10.88, 19.68], [1.99, 12.0, 19.98], [-0.0, 9.21, 21.34], [1.99, 10.3, 21.51], [2.0, 6.75, 22.56], [-0.01, 10.06, 23.49], [1.99, 11.06, 23.55], [0.13, 4.18, 57.65], [0.13, 6.44, 56.32], [0.12, 6.43, 53.54], [0.12, 4.18, 52.21], [2.12, 5.28, 49.04], [0.12, 4.21, 47.71], [0.12, 4.21, 44.92], [2.12, 5.28, 43.6], [0.12, 4.19, 40.42], [0.12, 6.44, 39.09], [0.12, 6.43, 36.31], [0.12, 4.18, 34.98], [2.12, 5.28, 31.81], [0.12, 4.21, 30.49], [0.11, 4.14, 27.73], [2.11, 5.28, 26.39], [2.13, 7.51, 57.65], [2.13, 9.76, 56.32], [2.12, 9.75, 53.54], [2.12, 7.5, 52.21], [0.12, 8.6, 49.04], [2.12, 7.53, 47.71], [2.12, 7.53, 44.92], [0.12, 8.6, 43.6], [2.12, 7.51, 40.42], [2.12, 9.76, 39.09], [2.12, 9.75, 36.31], [2.12, 7.5, 34.98], [0.12, 8.6, 31.81], [2.12, 7.54, 30.47], [2.12, 7.56, 27.68], [0.13, 8.58, 26.3], [0.13, 10.83, 57.65], [0.13, 13.08, 56.32], [0.12, 13.08, 53.54], [0.12, 10.83, 52.21], [2.12, 11.93, 49.04], [0.12, 10.86, 47.71], [0.12, 10.85, 44.92], [2.12, 11.92, 43.6], [0.12, 10.83, 40.42], [0.12, 13.08, 39.09], [0.12, 13.08, 36.31], [0.12, 10.83, 34.98], [2.12, 11.93, 31.81], [0.12, 10.85, 30.5], [0.12, 10.75, 27.75], [2.12, 11.94, 26.53], [2.13, 0.86, 57.65], [2.13, 3.11, 56.32], [2.12, 3.11, 53.54], [2.12, 0.86, 52.21], [0.12, 1.96, 49.04], [2.12, 0.89, 47.71], [2.12, 0.88, 44.92], [0.12, 1.96, 43.6], [2.12, 0.86, 40.42], [2.12, 3.11, 39.09], [2.12, 3.11, 36.31], [2.12, 0.86, 34.98], [0.12, 1.96, 31.81], [2.12, 0.9, 30.47], [2.11, 1.03, 27.66], [0.11, 1.97, 26.23]], "largest_force_eV_per_A": 0.054}, "notes_on_the_results": {"warnings": ["The slab of Sm₂O₂Te carries a field, by which its levels are put 0.21 eV higher at the interface than in its middle. The values are less sure for that.", "In r²SCAN's narrower gaps the two crystals' bands overlap, so charge that passes between them may make the offsets too small."]}, "run_times": ["structure search with the learned potential PET-MAD and D3 (114 atoms): 160 s on 16 vCPUs (AMD EPYC).", "r²SCAN+rVV10 potentials and edges of a bulk crystal in our DFT code, 2 runs (5 to 8 atoms): 7 to 14 s each on 16 vCPUs (AMD EPYC, Intel Xeon).", "HSE06 band edges of a bulk crystal in our DFT code (5 atoms): 119 s on 16 vCPUs (AMD EPYC).", "HSE06 band edges of a bulk crystal in our DFT code (8 atoms): 10 s on 16 vCPUs (AMD EPYC).", "r²SCAN+rVV10 relaxation of a slab in our DFT code, 3 runs (50 to 114 atoms): 48 to 867 s each on 16 vCPUs (AMD EPYC, Intel Xeon).", "r²SCAN+rVV10 single point of a slab in our DFT code, 3 runs (50 to 114 atoms): 19 to 433 s each on 16 vCPUs (AMD EPYC, Intel Xeon)."]}